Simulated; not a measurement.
{"formula": "Sr6CrN5", "space_group": "P6_3/mcm", "property": "altermagnetism and spin splitting", "method": {"name": "r²SCAN", "program": "dft", "known_error": "Its classing of a given order agreed with a second analysis for all 137 antiferromagnets in our tests, so it is as sure as the calculated order and structure."}, "notes": ["These values belong to the calculated collinear order, which may well not be the real one, and another order would have others.", "The remaining notes are on the crystal's structure and ground state.", "r²SCAN can choose the wrong magnetic order, or give one to a crystal that really has none."], "caution": "The crystal's structure or ground state is in some doubt; see the notes after the results.", "structure": {"cell": {"a": 6.619, "c": 13.132}, "sites": [["Sr", "12k", 0.3957, 0, 0.1198], ["Cr", "2a", 0, 0, 0.25], ["N", "4d", "1/3", "2/3", 0], ["N", "6g", 0.7293, 0, 0.25]], "relaxed_in": "r²SCAN", "starting_structure": "a guess, made by putting other elements into a known structure and scaling its cell"}, "values": {"is_altermagnet": false, "largest_spin_moment_within_a_sphere_μB": 0.8}, "ground_state": {"method": "r²SCAN", "program": "dft", "energy_above_hull_meV_per_atom": 92, "magnetic_order": "antiferromagnetic"}, "notes_on_the_results": {"notes": ["In the calculated order, spins are parallel out to 6.57 Å, and opposed in 2/3 of the Cr–Cr pairs at 6.62 Å and in 2/3 at 9.32 Å. The real crystal's pattern can be another.", "It isn't an altermagnet, since a translation takes one spin's atoms to the other's, which makes the two spins' bands the same at every k-point. None of the orders that were searched is one.", "The remaining notes are on the crystal's structure and ground state.", "In its magnetic order, a distortion strains the crystal by up to 0.6% and shifts atoms by up to 0.09 Å, which is averaged out in the structure that is given.", "Without a U, the gap in r²SCAN of a compound with moments on an open d shell can be several times too narrow."]}}